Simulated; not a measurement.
{"formula": "Fr2GeOS2", "space_group": "C2/m", "property": "Bader charges", "method": {"name": "r²SCAN+rVV10, with Bader's analysis of the density", "program": "our DFT code", "known_error": "In our tests on over 100 crystals, our DFT code's and VASP's mean charges of an element differed by 0.01 e in the median, and by about 0.3 e at most, in perchlorates, where our DFT code's match a calculation with all the electrons."}, "notes": ["A Bader charge is not an oxidation state: in a salt it's usually smaller, and in an alloy it also counts how the atoms share the space.", "Our own script averages the atoms' charges, and gives any maximum of the density on a bond between two like atoms of a non-metal or metalloid to those atoms.", "The values leave out spin–orbit coupling.", "The remaining notes are on the crystal's structure and ground state.", "Nearly all the compounds of Fr from which the hull is built are copies of like elements' compounds, so a missing competing phase is likelier than usual.", "The gap in r²SCAN+rVV10 is typically 20 to 30% too narrow, by our tests."], "values": {"mean_charges_e": {"Fr": 0.83, "Ge": 1.83, "O": -1.3, "S": -1.09}, "mean_basin_volumes_Å3": {"Fr": 43.4, "Ge": 11.4, "O": 19.0, "S": 37.0}}, "structure": {"cell": {"a": 14.262, "b": 7.1, "c": 9.984, "beta": 130.51}, "sites": [["Fr", "4i", 0.0619, 0, 0.3073], ["Fr", "4i", 0.2948, 0, 0.1907], ["Ge", "4i", 0.3944, 0, 0.8339], ["O", "4g", 0, 0.3203, 0], ["S", "4i", 0.2176, 0, 0.7691], ["S", "4i", 0.3923, 0, 0.6162]], "relaxed_in": "r²SCAN+rVV10", "starting_structure": "a guess, made by putting other elements into another crystal's structure, with its cell estimated from like compounds, by learned potentials and a fit to DFT's volumes"}, "ground_state": {"method": "r²SCAN+rVV10", "program": "our DFT code", "energy_above_hull_meV_per_atom": 0, "magnetic_order": "none"}, "run_times": {"this_property": ["Our DFT code, r²SCAN+rVV10 single point with Bader charges (12 atoms, 108 k-points): 24 s on 16 vCPUs (Intel Xeon)."]}}